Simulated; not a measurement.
{"series": "Local modes of an atom on a site of Mg in rock-salt MgO", "what_changes": "the atom, with its charge", "about": "These values are gathered from the members' own records, and the series may have further members that aren't given here. A pair of members is compared in the methods that have both. The methods disagree on it if two put it in opposite orders, each by more than any stated margin, and it's otherwise too close to tell if one is within that margin. Signs are counted likewise. A percentage is null where the mean size is within the margin. Agreement between methods doesn't show that they're right.", "quantities": [{"quantity": "the harmonic wavenumber of the highest local vibrational mode of the defect's light atoms and their neighbours, in cm⁻¹", "methods_and_checks": ["Plane-wave PAW DFT in VASP, by finite displacements, in cells of 64 to 224 sites. Each method relaxes the defect itself, on one fixed lattice. A mode counts as local only outside the host's phonon bands, so a defect with none may still vibrate faster than one whose mode lies in a gap between them. Another method's value is for the mode that is highest in r²SCAN, though it may not be that method's own highest. It's r²SCAN's value times their ratio, which may be from a smaller cell or fewer k-points. A small v is a vacancy. For modes of heavier atoms, r²SCAN passed a check against 45 measured lines in semiconductors, with none in an oxide. It found no mode for one. Its harmonic values of the rest were 2.0% off on average and 9% at worst, and its changes between defects in one host were 8% off, with the right sign in 269 of the 270 that were over 3%. HSE06 was about 2% off, and PBEsol and RPBE 3 to 4% too low."], "members": [{"member": "B_Mg(+1)", "note": "In r²SCAN it lies 63% above the host's phonon bands. The light atom with the largest share is B (74%), which is nearest to O at 1.41 Å and O at 1.41 Å.", "r²SCAN": 1143.0, "HSE06": 1177.0, "PBEsol": 1130.0, "RPBE": 1118.0}, {"member": "B_Mg(-1)", "note": "In r²SCAN it lies 56% above the host's phonon bands. The light atom with the largest share is B (51%), which is nearest to O at 1.35 Å.", "r²SCAN": 1097.0, "HSE06": 1136.0, "PBEsol": 1003.0, "RPBE": 977.0}, {"member": "B_Mg(0)", "note": "In r²SCAN it lies 10% above the host's phonon bands. The light atom with the largest share is B (68%), which is nearest to O at 1.55 Å and O at 1.55 Å.", "r²SCAN": 770.0, "HSE06": 785.0, "PBEsol": 702.0, "RPBE": 720.0}], "agreement": {"margin": 10.0, "all methods": {"on_each_member's_sign": {"agree": 3, "disagree": 0}, "on_each_pair's_order": {"agree": 3, "disagree": 0}}, "HSE06 against r²SCAN": {"on_each_member's_sign": {"agree": 3, "disagree": 0}, "on_each_pair's_order": {"agree": 3, "disagree": 0}, "mean_difference": 29.3, "mean_absolute_difference_as_percent_of_the_mean_size": 2.9, "mean_absolute_difference_in_changes_between_members_as_percent_of_their_mean_size": 6.4}, "PBEsol against r²SCAN": {"on_each_member's_sign": {"agree": 3, "disagree": 0}, "on_each_pair's_order": {"agree": 3, "disagree": 0}, "mean_difference": -58.3, "mean_absolute_difference_as_percent_of_the_mean_size": 5.8, "mean_absolute_difference_in_changes_between_members_as_percent_of_their_mean_size": 21.7}, "RPBE against r²SCAN": {"on_each_member's_sign": {"agree": 3, "disagree": 0}, "on_each_pair's_order": {"agree": 3, "disagree": 0}, "mean_difference": -65.0, "mean_absolute_difference_as_percent_of_the_mean_size": 6.5, "mean_absolute_difference_in_changes_between_members_as_percent_of_their_mean_size": 25.5}}}]}